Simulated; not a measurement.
{"property": "nucleation of a metal on a surface: a small cluster, flat against heaped", "metal": "Ta", "atoms": 4, "substrate": "bare Si(100), with buckled dimers (p(2×2))", "series": ["Ta clusters on bare Si(100), with buckled dimers (p(2×2)), by the number of atoms", "Clusters of 4 atoms on bare Si(100), with buckled dimers (p(2×2)), by the metal", "Clusters of 4 Ta atoms, by the substrate"], "slab": "The slab was cut from the bulk crystal, with 7 atomic layers and an H-capped back. The lowest 2 layers and their H are held. Its cell has 72 atoms. The p(2×2) buckling stands in for the real face's closely related c(4×2).", "method": "Plane-wave PAW DFT, with a dipole correction, a 2×2 k-mesh shifted off Γ and 0.03 eV of Gaussian smearing, from which the energies are extrapolated to none. r²SCAN+rVV10 (cutoff 510 eV) chose the structures. PBEsol (510 eV) and rev-vdW-DF2 (510 eV) relaxed those again wherever they give a value, with no wider search. All are on r²SCAN+rVV10's lattice. HSE06+D3(BJ) (510 eV) gives single points on r²SCAN+rVV10's structures. In the DFT code each final energy had a search for lower electronic states with collinear spins, which doesn't try every magnetic order. There is no spin–orbit, zero-point or thermal term, and no vibrations were calculated. The free atom is in each method's lowest state, which needn't be the real atom's.", "search": "The learned potentials PET-MAD-S v1.6.0 and PET-OMat-S v1.0.0 (with D3) and a third one relaxed 450 random, grown and altered starts, and any that split or came within 4.3 Å of its periodic image was dropped. r²SCAN+rVV10 at 450 eV on a 1×1 k-mesh shifted off Γ began to relax 16 of their low structures, and went on with 10, of which 4 had the full settings. A potential also chose some of the relaxations' steps, but every structure here ends on DFT's own forces (at most 0.06 eV/Å, or 0.08 in the other relaxed methods). In rev-vdW-DF2 the lone adatom is a lower one, at another site or spin than the one that is printed, from a separate search for its diffusion in the same cell. The clusters had no such search, so that is left out of the agreement on the binding's sign.", "definitions": "A cluster is heaped if an atom sits on top of others, or stands over 1.2 Å above one and clearly further from the slab, so an upright one counts. Any other is called flat, and can be tilted, puckered or even three-dimensional. Either may be a saddle. One under which a bond of the slab has parted counts apart, as reacted. Reactions, alloying and defects weren't searched for. But for their difference, the energies are of the lower of flat and heaped, and a positive binding is a gain.", "known_errors": "This method missed our own marks against measurements. In r²SCAN+rVV10, dimers' binding on metals had a median error of 47% (0.09 eV; always guessing the measured median gives 34%), too strong in 6 of 14, with the right sign in 10 of 11 changes over 0.1 eV. Lone atoms' binding, nearly all on metals, had a median error of 26% (0.53 eV; always guessing the measured median gives 15%), too strong in 21 of 26, with the right sign in 48 of 62 changes over 0.1 eV. Whether the flat cluster of six is the lower gave the observed wetting in 50 of 59 pairs, and wrongly said 'wets' in 9 and 'does not wet' in 0, while guessing that metals alone are wetted gets 50. No nitride, silica or passivated face was among these. A search of twice the effort from another seed, on 25 random pairs of this sort, ended over 0.1 eV lower for 8 of 129 structures and as much higher for 1 (by at most 1.2 eV, or 11% of that one's binding against free atoms). It found 6 forms that the first hadn't, and missed 3. With a denser mesh (and a metal one layer thicker) or a wider sheet, the binding per atom of 12 clusters of four against free atoms moved by at most 0.09 eV (2%). Heaped less flat moved by at most 0.11 eV (10% of its mean size), but for one case whose new search missed the lowest heap, by 2.0 eV.", "doubts": ["Some of these results are doubtful; see the notes after them."], "note": "Its flat form's atoms differ in height by 1.8 Å, so that form isn't a level layer.", "energies_eV": {"heaped less flat, for the whole cluster (positive if flat is lower)": {"r²SCAN+rVV10": 2.02, "PBEsol": 1.56, "rev-vdW-DF2": 1.47, "HSE06+D3(BJ)": 2.21}, "binding per atom, against lone adatoms": {"r²SCAN+rVV10": 0.42, "PBEsol": 0.35, "rev-vdW-DF2": 0.49, "HSE06+D3(BJ)": 0.66}, "binding of the last atom, against a lone adatom": {"r²SCAN+rVV10": 1.35, "PBEsol": 1.54, "rev-vdW-DF2": 1.53}, "energy per atom over the bulk metal": {"r²SCAN+rVV10": 1.02, "PBEsol": 1.01, "rev-vdW-DF2": 1.06}, "binding per atom, against free atoms": {"r²SCAN+rVV10": 7.28, "PBEsol": 7.92, "rev-vdW-DF2": 7.2, "HSE06+D3(BJ)": 7.22}, "binding against two clusters, of 2 and 2 atoms": {"r²SCAN+rVV10": 2.47, "PBEsol": 2.85, "rev-vdW-DF2": 3.0, "HSE06+D3(BJ)": 2.97}}, "agreement_on_the_sign": {"heaped less flat, for the whole cluster (positive if flat is lower)": "all 4 methods agree", "binding per atom, against lone adatoms": "all 3 methods agree"}, "reacted_over_the_lowest_intact_in_r²SCAN+rVV10_eV": 0.61, "structures_in_r²SCAN+rVV10": {"surface_cell_ang": [[10.87, 0.0], [0.0, 10.87]], "flat": {"shape": "three-dimensional", "raised_atoms": 0, "distances_between_neighbours_ang": [2.66, 2.67, 2.69, 2.69, 2.77, 2.92], "each_atom's_nearest_in_the_slab_ang": ["Si 2.53, Si 2.54, Si 2.61", "Si 2.61, Si 2.67, Si 2.67, Si 2.83, Si 2.83", "Si 2.59, Si 2.67, Si 2.67, Si 2.78, Si 2.78", "Si 2.53, Si 2.54, Si 2.61"], "heights_over_the_clean_slab's_highest_atom_but_H_ang": [0.89, -0.85, -0.9, 0.89], "largest_move_of_a_slab_atom_but_H_ang": 0.93, "bader_charge_e": 2.61, "atoms'_Hirshfeld_moments_muB": [0.5, 0.2, 0.1, 0.5], "moment_of_the_cell_muB": 0.0, "highest_filled_and_lowest_empty_level_on_the_mesh_from_the_vacuum_eV": [-4.47, -4.15], "binding_within_the_cluster_lifted_off_and_frozen_eV": 14.65, "binding_of_that_frozen_cluster_to_the_slab_eV": 14.48, "distance_to_its_periodic_image_ang": 9.0, "atoms_from_its_middle_ang": ["Ta 0.98 -0.98 0.88", "Ta -1.04 -1.04 -0.86", "Ta 1.03 1.03 -0.91", "Ta -0.98 0.98 0.88"], "nearest_slab_atoms_ang": ["Si -0.48 3.24 -0.15", "Si 3.24 -0.48 -0.15", "Si 0.54 -3.27 -0.13", "Si -3.27 0.54 -0.13", "Si -0.02 -0.02 -3.04", "Si 1.48 -1.50 -1.63", "Si -1.50 1.48 -1.63", "Si 2.73 2.73 -2.69", "Si -2.73 -2.73 -2.76", "Si -4.10 -1.25 -1.48", "Si -1.25 -4.10 -1.48", "Si 1.32 4.21 -1.42", "Si 4.21 1.32 -1.42", "Si 1.41 1.42 -4.21"]}, "heaped": {"shape": "three-dimensional", "raised_atoms": 2, "distances_between_neighbours_ang": [2.52, 2.56, 2.67, 2.68, 3.17], "each_atom's_nearest_in_the_slab_ang": ["Si 2.58, Si 2.59, Si 2.71, Si 2.72, Si 2.74", "Si 2.67, Si 3.05", "Si 2.55, Si 2.65, Si 2.71, Si 2.78, Si 2.81, Si 2.81", "Si 2.42, Si 2.56, Si 2.68"], "heights_over_the_clean_slab's_highest_atom_but_H_ang": [-0.17, 1.18, -1.18, 0.78], "largest_move_of_a_slab_atom_but_H_ang": 0.86, "bader_charge_e": 2.36, "atoms'_Hirshfeld_moments_muB": [0.0, 0.0, 0.0, 0.0], "moment_of_the_cell_muB": 0.0, "highest_filled_and_lowest_empty_level_on_the_mesh_from_the_vacuum_eV": [-4.5, -4.24], "binding_within_the_cluster_lifted_off_and_frozen_eV": 12.41, "binding_of_that_frozen_cluster_to_the_slab_eV": 14.7, "distance_to_its_periodic_image_ang": 7.5, "atoms_from_its_middle_ang": ["Ta -1.60 -1.81 -0.32", "Ta 0.13 -0.49 1.03", "Ta 0.59 0.24 -1.33", "Ta 0.88 2.05 0.63"], "nearest_slab_atoms_ang": ["Si -1.45 1.91 -0.01", "Si 1.95 1.44 -3.13", "Si 0.51 2.86 -1.77", "Si -2.19 0.29 -1.71", "Si -3.98 -0.80 -0.25", "Si 2.18 -1.65 -0.23", "Si 1.13 4.62 -0.10", "Si -0.64 -4.34 -0.25", "Si 0.58 -2.76 -1.65", "Si -0.94 -1.45 -2.96", "Si 3.35 0.05 -1.58", "Si 0.48 0.00 -4.34"]}, "reacted": {"shape": "three-dimensional", "distances_between_neighbours_ang": [2.74, 2.76, 2.76, 2.84], "each_atom's_nearest_in_the_slab_ang": ["Si 2.57, Si 2.59, Si 2.64, Si 2.65, Si 2.76, Si 2.83", "Si 2.57, Si 2.60, Si 2.64, Si 2.65, Si 2.77, Si 2.84", "Si 2.52, Si 2.52, Si 2.65", "Si 2.44, Si 2.44, Si 2.44, Si 2.56, Si 2.56, Si 2.68"], "heights_over_the_clean_slab's_highest_atom_but_H_ang": [-1.38, -1.37, 0.61, -0.11], "slab_bonds_parted": {"Si–Si": 2}, "largest_move_of_a_slab_atom_but_H_ang": 1.24, "atoms'_Hirshfeld_moments_muB": [0.0, 0.0, 0.0, 0.0], "moment_of_the_cell_muB": 0.0, "highest_filled_and_lowest_empty_level_on_the_mesh_from_the_vacuum_eV": [-4.49, -4.04], "distance_to_its_periodic_image_ang": 7.4, "atoms_from_its_middle_ang": ["Ta 0.02 1.93 -0.82", "Ta -1.92 -0.02 -0.81", "Ta -0.03 0.01 1.17", "Ta 1.93 -1.93 0.46"], "nearest_slab_atoms_ang": ["Si 3.32 -3.32 -0.97", "Si 1.32 -4.29 0.42", "Si 4.30 -1.33 0.42", "Si -0.61 -2.24 0.20", "Si 2.23 0.61 0.21", "Si 0.54 -0.53 -1.36", "Si -2.50 2.50 -1.06", "Si -3.87 1.30 0.40", "Si -1.29 3.87 0.40", "Si -1.47 1.47 -2.95", "Si 0.67 2.21 -3.56", "Si -2.21 -0.67 -3.56", "Si 1.99 -1.99 -2.39", "Si 2.08 3.52 -2.09", "Si -3.52 -2.08 -2.09", "Si 0.46 4.85 -0.93", "Si -4.85 -0.46 -0.93"]}}, "states_in_HSE06+D3(BJ)": {"flat": {"moment_of_the_cell_muB": 0.0, "highest_filled_and_lowest_empty_level_on_the_mesh_from_the_vacuum_eV": [-4.56, -3.98]}, "heaped": {"moment_of_the_cell_muB": 0.0, "highest_filled_and_lowest_empty_level_on_the_mesh_from_the_vacuum_eV": [-4.58, -4.09]}, "clean slab": {"band_edges_from_the_vacuum_on_a_2x2_mesh_through_Gamma_eV": [-5.52, -4.79]}, "D3's_part_of_heaped_less_flat_which_can_jump_with_coordination_eV": 0.15}, "lone_adatom": {"binding_against_the_free_atom_eV": {"r²SCAN+rVV10": 6.87, "PBEsol": 7.57, "rev-vdW-DF2": 6.7, "HSE06+D3(BJ)": 6.56}, "in_r²SCAN+rVV10": {"each_atom's_nearest_in_the_slab_ang": ["Si 2.42, Si 2.43, Si 2.43, Si 2.44, Si 2.48, Si 2.48"], "heights_over_the_clean_slab's_highest_atom_but_H_ang": [-0.09], "largest_move_of_a_slab_atom_but_H_ang": 0.68, "bader_charge_e": 0.89, "atoms'_Hirshfeld_moments_muB": [0.0], "moment_of_the_cell_muB": 1.0, "highest_filled_and_lowest_empty_level_on_the_mesh_from_the_vacuum_eV": [-5.09, -4.58]}}, "free_atom's_unpaired_electrons": {"r²SCAN+rVV10": 3.0, "PBEsol": 3.0, "rev-vdW-DF2": 3.0, "HSE06+D3(BJ)": 3.0}, "bulk_metal_cohesive_energy_eV": {"r²SCAN+rVV10": 8.3, "PBEsol": 8.93, "rev-vdW-DF2": 8.26}, "clean_slab_in_r²SCAN+rVV10": {"band_edges_from_the_vacuum_on_a_2x2_mesh_through_Gamma_eV": [-5.36, -4.98]}, "other_runs": "Those of the lone adatom, the clean slab and the other references are in this pair's record of two atoms, and each smaller cluster's in its own.", "notes_on_the_results": {"doubts": ["Under the lone adatom, a slab atom over 4.5 Å away moved by 0.4 Å, so its energy may include a change of the surface itself.", "An atom of the flat cluster of 3 lies 0.9 Å below the slab's highest atom but H, and so in the surface or a hollow of it.", "An atom of the heaped cluster of 3 lies 1.2 Å below the slab's highest atom but H, and so in the surface or a hollow of it.", "An atom of the flat cluster lies 0.9 Å below the slab's highest atom but H, and so in the surface or a hollow of it.", "Under the heaped cluster, a slab atom over 4.5 Å away moved by 0.9 Å, so its energy may include a change of the surface itself.", "An atom of the heaped cluster lies 1.2 Å below the slab's highest atom but H, and so in the surface or a hollow of it.", "The lone adatom is only metastable. A separate search found one that stretches or opens a bond of the surface, and is more strongly bound by 0.70 eV in PBEsol (8% of its binding), 0.77 eV in r²SCAN+rVV10 (10% of its binding) and 0.69 eV in rev-vdW-DF2 (9% of its binding).", "With 2 and 3 Ta a reacted structure lies lower in r²SCAN+rVV10, so the intact ones that the energies use are only metastable.", "The program questioned the state or energy of the lone adatom in HSE06+D3(BJ) (dispersion_reference_change), the heaped cluster in HSE06+D3(BJ) (dispersion_reference_change) and the clean slab in HSE06+D3(BJ) (dispersion_reference_change)."]}, "run_times": ["relaxations with a learned potential, and not DFT, 5 runs (76 atoms): 1 to 14 s each on one shared H100.", "search for a cluster's structures on the learned potential PET-MAD-S v1.6.0 (76 atoms): 444 s on 8 vCPUs (Intel Xeon).", "search for a cluster's structures on the learned potential PET-OMat-S v1.0.0 (76 atoms): 253 s on 8 vCPUs (Intel Xeon).", "r²SCAN+rVV10 points of a first look at a cluster, in the DFT code, 8 runs (76 atoms): 138 to 285 s each on 8 vCPUs (AMD EPYC, AMD EPYC 9755, Intel Xeon).", "r²SCAN+rVV10 points of a first look at a cluster (first steps chosen on PET-MAD-S v1.6.0, corrected to them), in the DFT code, 4 runs (76 atoms): 158 to 403 s each on 8 vCPUs (AMD EPYC, AMD EPYC 9755, Intel Xeon).", "r²SCAN+rVV10 points of a first look at a cluster (first steps chosen on PET-OMat-S v1.0.0, corrected to them), in the DFT code, 4 runs (76 atoms): 167 to 365 s each on 8 vCPUs (AMD EPYC, AMD EPYC 9755, Intel Xeon).", "r²SCAN+rVV10 points that relax a cluster (first steps chosen on PET-MAD-S v1.6.0, corrected to them), in the DFT code, 3 runs (76 atoms): 334 to 903 s each on 8 vCPUs (AMD EPYC 9755, Intel Xeon).", "r²SCAN+rVV10 points that relax a cluster, in the DFT code, 5 runs (76 atoms): 44 to 1,081 s each on 8 vCPUs (AMD EPYC 9755, Intel Xeon).", "r²SCAN+rVV10 points that relax a cluster (first steps chosen on PET-OMat-S v1.0.0, corrected to them), in the DFT code, 2 runs (76 atoms): 318 to 331 s each on 8 vCPUs (AMD EPYC, AMD EPYC 9755).", "r²SCAN+rVV10 points that relax a cluster, with the search for lower states, in the DFT code, 5 runs (76 atoms): 298 to 1,623 s each on 16 vCPUs (AMD EPYC, Intel Xeon).", "PBEsol points that relax a cluster, with the search for lower states, in the DFT code, 2 runs (76 atoms): 129 to 435 s each on 16 vCPUs (AMD EPYC).", "rev-vdW-DF2 points that relax a cluster, with the search for lower states, in the DFT code, 2 runs (76 atoms): 361 to 583 s each on 16 vCPUs (AMD EPYC, Intel Xeon).", "HSE06+D3(BJ) single point of a cluster on its slab, with the search for lower states, in the DFT code, 2 runs (76 atoms): 46 to 60 s each on one H100.", "r²SCAN+rVV10 single points of a cluster lifted off its slab, with the search for lower states, in the DFT code, 2 runs (4 atoms): 449 to 673 s each on 8 vCPUs (Intel Xeon)."]}